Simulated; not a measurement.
{"film": "amorphous In–Ga–Zn oxide (In:Ga:Zn = 5:1:3)", "defect": "an oxygen vacancy", "series": "Oxygen vacancies in amorphous In–Ga–Zn oxide (In:Ga:Zn = 5:1:3), from site to site", "method": "Plane-wave PAW DFT in our DFT code, at the one k-point (¼, ¼, ¼) and at the film's own fixed lattice. r²SCAN found the structures, with the middle of a smooth cutoff at 330 eV in the searches and then at 540 eV. HSE06, DD-PBE0 and HISS are single points at those structures, at 510 eV. DD-PBE0 has 1/ε∞ = 0.255 of exact exchange, by the film's calculated ε∞, and HISS is a double range-separated hybrid. An even number of electrons was relaxed without spin, and then tested for a lower magnetic state in r²SCAN, but in the hybrids only at saddles with a narrow gap. \"HSE06, relaxed\" is no single point, but has each structure converged again in HSE06. At each charge DFT relaxed starting structures about the site, and for a full shell that stayed there a learned potential proposed more. The lowest form at the site was taken, which needn't be the lowest in the cell. Where hops were searched, it then settled, step by step, into any lower minimum that it reaches with its electrons kept, either over less than 0.2 eV or, if that minimum is no hop away, by a way no higher than its lowest hop. Values are for the settled form unless they say otherwise. A vacancy lies at that O site of the perfect film which is left over when all O are matched to those by the least movement, so it can move while trapped electrons stay on some of the same metals. An ionised one often settles at another site, and its main level then includes that move. Annealing, which wasn't done, would let an ionised one find lower sites and the glass close up further about it, and so raise its levels. A hop moves an O or H by over 1.5 Å to another site, or changes what an H is bonded to. It keeps any trapped electrons at every minimum and saddle on its way, and in r²SCAN has a barrier back of at least 0.15 eV. Its barrier is r²SCAN's highest saddle over the start, with no zero-point energy or correction for images. Where it has several, those within 0.1 eV of that one were tested too, and some lower ones, as where its prefactor is large. Its rate adds the waiting time over any of them that lengthens the wait by a quarter or more in some method. An untested one may still be the slowest. A rate is along that one way, and counts no time in any minimum but the start. A hop's end may fall further. A single hop may be undone, so these aren't the activation energies of diffusion. Climbing-image nudged elastic bands (NEBs) ran towards the likeliest neighbouring minima. A saddle was sought at each hump, and any that converged was relaxed down both sides, until saddles, or NEBs with no hump, joined the two ends, or a few rounds had run. The lowest hops found are given, with each sort of end in turn. Rates are from harmonic transition-state theory with quantum modes and no thermal expansion, times Skodje and Truhlar's tunnelling factor for a parabolic barrier. A prefactor is one saddle's rate divided by exp(−barrier/kT), so it includes the zero-point energy, which the barrier leaves out. Every method's rate has r²SCAN's prefactor, in which any other mode within 15 cm⁻¹ of zero counts as 15. The modes are the whole cell's, at the lower cutoff. Structures and charges are r²SCAN's. In, Ga and Zn count as bonded to O within 2.65, 2.35 and 2.5 Å, and to H within 2.45, 2.2 and 2.25. A bond to O is broken or made if it passes that by 0.15 Å on both sides. Coordinates are in Å from the O, the vacant site, the H or the middle of two H.", "film's_making": "The film is modelled by 6 cubic, periodic and stoichiometric cells of 168 atoms, with no surface and no hydrogen of their own. A learned potential cooled each from a melt, at 10 K/ps from 1,900 to 700 K, at no pressure. 2 more of this film's cells were dropped for beginning to crystallise. r²SCAN relaxed the cells to zero pressure, though a cube keeps a shear stress of about 1 GPa, and aged them: it put a vacancy (neutral, and +2) or a proton at each O, or a hydride beside each metal atom, relaxed, undid that and relaxed again, and kept any form that was over 0.04 eV lower with no O–O or metal–metal bond. A wider search can still find lower ones. A sputtered or ALD film isn't made so, and its structure may differ.", "known_errors": "At 34 sites r²SCAN's search was repeated with twice the effort and another seed. Of their 50 lowest barriers, 37 stayed within 0.05 eV. The rest moved by a median of 24%, and three several-fold, mostly as the defect began in another form. At the full cutoff and with opposite finite differences, 12 hops' r²SCAN prefactors moved by 0.08 of a decade (root mean square; 20%), but the harmonic approximation itself wasn't tested. Converged again in cells eight times as large, in r²SCAN at the lower cutoff, 61 barriers moved by 0.10 eV (root mean square; 12% of their mean), and most where the defect rearranges the film widely. Nine more had saddles whose filled level lay over r²SCAN's conduction edge or within 0.3 eV of it, and at least four of those ionised. Even with their electrons kept at the defect, the nine fell by 25% on average (17% in HSE06 at those structures), and two by over 75%. At the same structures, 31 r²SCAN barriers differed in VASP by 0.05 eV (root mean square; 6%). Against the RPA at the same structures, 36 barriers of defects with H were on average 12% lower in r²SCAN, and 7 to 8% in HSE06 and DD-PBE0, while HISS's scattered by 12%. For 24 of bare vacancies, the root mean square difference was 5% in HSE06 and DD-PBE0, 10% in r²SCAN and 14% in HISS. ", "lab_check": "We found no measured barrier or rate that is known to be this defect's, so these values are unchecked. Models of films' anneals and transistors' drift that were built on like calculations have missed their tests against measurements.", "cell": {"atoms": "In40 Ga8 Zn24 O96", "side_Å": 13.02, "film's_density_g/cm³": 6.31}, "site": "cell 4, site 101 (In2GaZn), an O that was chosen at random, apart from its cell's others", "charges": [{"charge": "+2", "start": {"vacant_O_site_in_the_perfect_film,_which_isn't_the_chosen_one": {"its_metals_(and_how_many_O_each_has)": "Zn at 1.90 Å (5 O), In at 2.02 Å (5 O), In at 2.14 Å (6 O)", "Bader_charge_e": -1.28, "electron's_potential_energy_over_the_mean_at_O_eV": 0.7}}, "search": "19 relaxations at neighbouring places, 40 NEBs and 38 saddles", "hops": [{"hop": "the vacancy moves", "saddles_on_the_way": 2, "film's_change": {"furthest_move": "O by 1.90 Å", "move_over_0.5_Å": "1 O and 1 Ga", "bonds_broken": "1 In–O, 1 Ga–O and 1 Zn–O", "bonds_made": "1 Ga–O and 1 Zn–O"}, "saddle": {"its_unstable_mode_moves_most": "O", "moving_O's_metals": "In at 1.98 Å (4 O), In at 2.03 Å (5 O)", "atoms_within_3.5_Å_of_the_moving_O_xyz": "O 0.00 0.00 0.00; In -1.44 1.32 0.36; In 1.93 -0.53 -0.32; O 1.21 -1.85 -1.78; O -1.93 1.25 -1.73; Zn -0.19 -1.96 2.17; O -1.02 -2.75 0.43; Zn -0.25 1.23 -2.70; Ga -0.37 -2.64 -1.38; O 2.76 0.92 0.97; O -2.98 0.05 1.15; O 2.30 -2.03 1.16", "imaginary_wavenumber_cm⁻¹": 138}, "end": {"metals_about_the_emptied_site": "In3Zn"}, "end_over_the_start_eV": {"r²SCAN": 0.4, "HSE06": 0.36, "DD-PBE0": 0.36, "HISS": 0.33, "HSE06, relaxed": 0.35}, "barrier_eV": {"r²SCAN": 0.75, "HSE06": 0.76, "DD-PBE0": 0.76, "HISS": 0.8, "HSE06, relaxed": 0.75}, "barrier's_range_across_methods": {"eV": 0.04, "percent_of_their_mean": 6}, "repeats": [{"method": "Exact exchange with RPA correlation in our DFT code, on r²SCAN's orbitals, with a screening cutoff of 200 eV and at the same k-point and structures. The program warns of so coarse a mesh, but in one InGaZnO₄ cell a 2×2×2 one moved a level and two barriers by under 0.01 eV (about 1% of a barrier).", "barrier_eV": 0.69}], "zero-point_change_eV": -0.03, "rates": {"100 °C": {"prefactor_THz": 12.0, "log10_of_the_rate_per_second": {"r²SCAN": 2.9, "HSE06": 2.9, "DD-PBE0": 2.8, "HISS": 2.3, "HSE06, relaxed": 2.9}, "range_in_decades": 0.6}, "250 °C": {"prefactor_THz": 11.0, "log10_of_the_rate_per_second": {"r²SCAN": 5.8, "HSE06": 5.8, "DD-PBE0": 5.7, "HISS": 5.4, "HSE06, relaxed": 5.8}, "range_in_decades": 0.4}, "400 °C": {"prefactor_THz": 11.0, "log10_of_the_rate_per_second": {"r²SCAN": 7.4, "HSE06": 7.4, "DD-PBE0": 7.4, "HISS": 7.1, "HSE06, relaxed": 7.4}, "range_in_decades": 0.3}}}, {"hop": "the vacancy moves", "saddles_on_the_way": 2, "at_the_highest": "a rearrangement on the way", "film's_change": {"furthest_move": "O by 1.78 Å", "move_over_0.5_Å": "3 O, 1 In and 1 Zn", "bonds_broken": "4 In–O and 1 Zn–O", "bonds_made": "6 In–O and 1 Zn–O"}, "saddle": {"its_unstable_mode_moves_most": "O", "moving_O's_metals": "Zn at 1.90 Å (4 O), In at 2.10 Å (6 O)", "atoms_within_3.5_Å_of_the_moving_O_xyz": "O 0.00 0.00 0.00; Zn 0.69 -0.14 1.77; In -2.02 -0.13 -0.57; O -0.98 -0.38 -2.63; In -0.30 2.88 -0.14; O -2.02 1.97 0.68; Ga 0.75 -0.81 -2.88; In 0.16 -3.09 0.51; O 1.12 -2.06 2.09; In 2.90 1.26 -0.87; O -0.67 0.24 3.23; O 2.21 0.20 -2.49; O -3.07 -0.59 1.20; O 3.31 -0.22 0.57; Zn -2.28 0.82 2.38", "imaginary_wavenumber_cm⁻¹": 159}, "end": {"metals_about_the_emptied_site": "In2GaZn"}, "end_over_the_start_eV": {"r²SCAN": 0.5, "HSE06": 0.55, "DD-PBE0": 0.55, "HISS": 0.62}, "barrier_eV": {"r²SCAN": 0.84, "HSE06": 0.96, "DD-PBE0": 0.96, "HISS": 1.13}, "barrier's_range_across_methods": {"eV": 0.29, "percent_of_their_mean": 30}, "zero-point_change_eV": -0.05, "rates": {"100 °C": {"prefactor_THz": 66.0, "log10_of_the_rate_per_second": {"r²SCAN": 2.5, "HSE06": 0.9, "DD-PBE0": 0.8, "HISS": -1.4}, "range_in_decades": 3.9}, "250 °C": {"prefactor_THz": 55.0, "log10_of_the_rate_per_second": {"r²SCAN": 5.7, "HSE06": 4.5, "DD-PBE0": 4.5, "HISS": 2.9}, "range_in_decades": 2.8}, "400 °C": {"prefactor_THz": 51.0, "log10_of_the_rate_per_second": {"r²SCAN": 7.4, "HSE06": 6.5, "DD-PBE0": 6.5, "HISS": 5.3}, "range_in_decades": 2.2}}, "notes": ["At the saddle, relaxing in HSE06 led to another structure, with a move of 0.6 Å, so that has no value.", "At the end, relaxing in HSE06 led to another structure, with a move of 0.6 Å, so that has no value."]}, {"hop": "the vacancy moves", "saddles_on_the_way": 2, "film's_change": {"furthest_move": "O by 3.07 Å", "move_over_0.5_Å": "3 O and 1 Ga", "bonds_broken": "3 In–O, 1 Ga–O and 1 Zn–O", "bonds_made": "2 In–O, 1 Ga–O and 1 Zn–O"}, "saddle": {"its_unstable_mode_moves_most": "O", "moving_O's_metals": "In at 2.16 Å (5 O), In at 2.22 Å (5 O), In at 2.50 Å (6 O), In at 2.58 Å (7 O)", "atoms_within_3.5_Å_of_the_moving_O_xyz": "O 0.00 0.00 0.00; In 0.73 -1.08 -1.72; In -1.93 0.48 -0.97; O -0.12 0.77 -2.36; In 1.05 2.06 -0.96; In 1.67 -1.34 1.43; O -0.35 -1.69 2.05; O 1.15 -2.71 -0.36; O 2.19 0.58 2.19; O 0.72 2.98 1.00; O -2.48 2.16 0.17; Zn -1.47 -2.85 0.91; Zn -1.19 2.89 1.52; In -1.82 -0.47 2.93", "imaginary_wavenumber_cm⁻¹": 72}, "end": {"metals_about_the_emptied_site": "In4"}, "end_over_the_start_eV": {"r²SCAN": -0.05, "HSE06": -0.14, "DD-PBE0": -0.13, "HISS": -0.14, "HSE06, relaxed": -0.14}, "barrier_eV": {"r²SCAN": 1.34, "HSE06": 1.44, "DD-PBE0": 1.46, "HISS": 1.72, "HSE06, relaxed": 1.42}, "barrier's_range_across_methods": {"eV": 0.38, "percent_of_their_mean": 26}, "zero-point_change_eV": -0.06, "rates": {"100 °C": {"prefactor_THz": 95.0, "log10_of_the_rate_per_second": {"r²SCAN": -4.1, "HSE06": -5.5, "DD-PBE0": -5.7, "HISS": -9.3, "HSE06, relaxed": -5.2}, "range_in_decades": 5.2}, "250 °C": {"prefactor_THz": 76.0, "log10_of_the_rate_per_second": {"r²SCAN": 1.0, "HSE06": 0.0, "DD-PBE0": -0.2, "HISS": -2.7, "HSE06, relaxed": 0.2}, "range_in_decades": 3.7}, "400 °C": {"prefactor_THz": 69.0, "log10_of_the_rate_per_second": {"r²SCAN": 3.8, "HSE06": 3.0, "DD-PBE0": 2.9, "HISS": 1.0, "HSE06, relaxed": 3.2}, "range_in_decades": 2.9}}}]}, {"charge": "0", "start": {"vacant_O_site_in_the_perfect_film": {"its_metals_(and_how_many_O_each_has)": "Ga at 1.89 Å (4 O), In at 2.09 Å (5 O), In at 2.19 Å (6 O), Zn at 2.42 Å (5 O)", "Bader_charge_e": -1.3, "electron's_potential_energy_over_the_mean_at_O_eV": -0.21}, "trapped_electrons": {"of_the_highest_filled_level": "In with 3 O has 24% (and gains 0.69 e), In with 5 O has 13% (and gains 0.37 e)", "closest_of_those_metals": "In–In at 2.98 Å, against 3.79 in the perfect film"}}, "search": "14 relaxations at neighbouring places, 18 NEBs and 18 saddles", "ionising": "It can give electrons to the conduction band. In r²SCAN the lowest such way found has its top 0.23 eV over the start. That is only an upper bound, and has no rate, since the band lies well over its true edge at this k-point. That way is lower than any hop that was found at this charge, so in r²SCAN it would probably ionise first.", "hops": [{"hop": "the vacancy moves", "saddles_on_the_way": 2, "film's_change": {"furthest_move": "O by 3.68 Å", "move_over_0.5_Å": "1 O, 1 Ga, 1 Zn and 1 In", "bonds_broken": "3 In–O, 1 Ga–O and 1 Zn–O", "bonds_made": "2 In–O, 1 Ga–O and 1 Zn–O"}, "saddle": {"its_unstable_mode_moves_most": "O", "moving_O's_metals": "Ga at 1.89 Å (4 O), In at 2.08 Å (4 O), In at 2.32 Å (4 O), In at 2.48 Å (6 O)", "atoms_within_3.5_Å_of_the_moving_O_xyz": "O 0.00 0.00 0.00; Ga -0.57 0.88 -1.58; In -1.43 -1.14 1.00; In 1.38 -1.38 -1.27; In 1.69 -0.33 1.78; O -0.33 -0.80 -2.37; O -0.33 -0.22 2.61; O 2.02 1.69 1.14; Zn -0.55 1.74 2.22; O 0.70 2.14 -1.92; O -0.76 2.80 0.63; O -1.71 -2.68 -0.30; O -2.33 1.41 -1.76; O 2.94 -0.01 -1.42; In 1.28 3.16 -0.21", "imaginary_wavenumber_cm⁻¹": 110}, "end": {"trapped_electrons": {"of_the_highest_filled_level": "In with 3 O has 21% (and gains 0.71 e), In with 5 O has 12% (and gains 0.39 e)", "closest_of_those_metals": "In–In at 2.90 Å, against 3.63 in the perfect film"}, "metals_about_the_emptied_site": "In4"}, "end_over_the_start_eV": {"r²SCAN": 0.54, "HSE06": 0.47, "DD-PBE0": 0.47, "HISS": 0.46, "HSE06, relaxed": 0.5}, "barrier_eV": {"r²SCAN": 2.01, "HSE06": 2.21, "DD-PBE0": 2.28, "HISS": 2.65, "HSE06, relaxed": 2.23}, "barrier's_range_across_methods": {"eV": 0.64, "percent_of_their_mean": 28}, "zero-point_change_eV": -0.05, "rates": {"100 °C": {"prefactor_THz": 19.0, "log10_of_the_rate_per_second": {"DD-PBE0": -17.5}}, "250 °C": {"prefactor_THz": 17.0, "log10_of_the_rate_per_second": {"DD-PBE0": -8.7}}, "400 °C": {"prefactor_THz": 16.0, "log10_of_the_rate_per_second": {"DD-PBE0": -3.9}}}, "notes": ["At the saddle, in r²SCAN, HSE06, HISS and relaxed HSE06, the highest filled level lies over the conduction edge or within 0.3 eV of it, so in a larger cell the band may take its electrons."]}]}], "note_on_the_runs": "A run of rough relaxations has up to four, with the time of all and the steps of the longest.", "run_times": ["rough r²SCAN relaxations of a search, in our DFT code, 11 runs (167 atoms): 70 to 614 s each on 8 vCPUs (AMD EPYC, Intel Xeon).", "rough r²SCAN bands, with their saddles and descents, in our DFT code, 58 runs (167 atoms): 84 to 1,161 s each on 8 vCPUs (AMD EPYC, Intel Xeon).", "r²SCAN saddle search and single point, in our DFT code, 6 runs (167 atoms): 204 to 1,127 s each on 8 vCPUs (AMD EPYC, Intel Xeon).", "single points in HSE06, DD-PBE0, HISS, with the search for lower states, in our DFT code, 8 runs (167 atoms): 36 to 96 s each on one H200.", "HSE06 saddle search and single point, in our DFT code, 4 runs (167 atoms): 27 to 74 s each on one H200.", "r²SCAN relaxation and single point, in our DFT code, 4 runs (167 atoms): 160 to 242 s each on 8 vCPUs (AMD EPYC).", "HSE06 relaxation and single point, in our DFT code, 4 runs (167 atoms): 20 to 27 s each on one H200.", "the whole cell's rough r²SCAN force constants, by finite differences, in our DFT code, 6 runs (167 atoms): 166 to 190 s each on one H200.", "single point with r²SCAN, then the RPA, in our DFT code, 3 runs (167 atoms): 88 to 91 s each on one H200."]}